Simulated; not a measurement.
{"material": "R-3m MgB₉N(0001) on R-3c LaAlO₃(0001)", "family": "junctions of semiconductors and insulators", "design": {"substrate": "LaAlO3", "film": "MgB9N", "fit": 1}, "method": "One abrupt interface between two stoichiometric slabs in vacuum, at 0 K, with the film strained to the substrate. Indices are on the axes of each space group's standard setting. Each crystal was relaxed beforehand in r²SCAN+rVV10 in VASP. The learned potential PET-MAD ranked its faces and endings, and with D3 chose the arrangement, and but for magnetic metals and some other magnets set the film's thinning and inner displacements and each slab's far face, which DFT holds as they are. r²SCAN+rVV10 in our DFT code (PAW, 480 eV, dipole correction) relaxed up to 6 Å on each side of the interface, and the same atoms of each slab alone, for up to three pairs of endings. The values are those of the pair with the highest work of separation less the cost of its two cuts, which is the potential's less what the bare slabs gain in DFT. Band edges are those of the unstrained bulk crystals in HSE06, plus any spin–orbit shift from r²SCAN in VASP, lined up by the atoms' potentials in each slab's middle, and followed to the interface along any field there.", "check_against_measurements": {"summary": "The valence offsets were compared with published measurements on 103 pairs, whatever face was measured, and the conduction offsets on 40, many of them derived from measured gaps. They were 0.91 and 0.93 eV off (root mean square). Half of the valence offsets were within 0.38 eV, but 19 missed by over 1 eV, and the worst by 3.9 eV. Sorted afterwards, those with a face that is said to be made neutral by a partly filled plane, or with a warning of a field, did no better than predicting no change, and those with a gap of over 6 eV were about 1.2 eV off. The work and the dipole are unchecked. About a fifth of the library was added after this comparison: most of its magnets, ordered alloys and semimetals, every crystal of over 24 atoms, and those with Pr, Nd or a noble gas.", "properties": {"valence offset": {"bar": "missed, with a mean error in a change of 0.92 eV, against a bar of 0.35 and 1.76 for predicting no change", "least_change_taken_as_resolved": "0.95 eV"}, "conduction offset": {"bar": "missed, with a mean error in a change of 0.70 eV, against a bar of 0.35 and 1.42 for predicting no change", "least_change_taken_as_resolved": "0.95 eV"}}}, "known_limit": "Our DFT code often warns that a k-mesh, which is shifted off Γ, lacks the crystal's symmetry. For 107 bulk crystals with that warning, the HSE06 gaps were within 0.1 eV of VASP's. Its effect on the slabs is untested.", "warnings": ["Nothing tests how far the two crystals would react in time, or whether this interface could be grown. Other faces, endings or oxygen contents can give very different values."], "caution": "Some of these results are doubtful; see the notes after them.", "substrate": {"formula": "LaAlO3", "space_group": "R-3c", "lattice_lengths_A": [5.35, 5.35, 13.066], "face": "(0001)", "cells_in_the_ending": 2, "outer_planes_before_relaxing": "LaO₃, Al₂ at 1.1 Å, La₂O₆ at 2.2 Å", "on_the_relaxed_bare_face": "each element's outermost atom lies at a depth of 0.0 Å for O, 0.2 Å for La and 1.4 Å for Al", "hse06_gap_eV": 5.24, "r2scan_rvv10_gap_without_spin_orbit_coupling_eV": 4.34, "spin_orbit_coupling_included": true, "bare_ionisation_energy_eV": 7.07, "bare_electron_affinity_eV": 1.82}, "film": {"formula": "MgB9N", "space_group": "R-3m", "lattice_lengths_A": [5.476, 5.476, 19.963], "face": "(0001)", "cells_in_the_ending": 1, "outer_planes_before_relaxing": "MgB₃, B₃ at 1.4 Å, N at 2.1 Å, B₃ at 2.4 Å", "on_the_relaxed_bare_face": "each element's outermost atom lies at a depth of 0.0 Å for B, 0.2 Å for Mg and 2.2 Å for N", "note": "The lattice lengths are the unstrained crystal's, and the bare levels the strained film's.", "hse06_gap_eV": 2.35, "r2scan_rvv10_gap_without_spin_orbit_coupling_eV": 1.86, "spin_orbit_coupling_included": false, "bare_ionisation_energy_eV": 5.18, "bare_electron_affinity_eV": 2.83}, "fit": "2 cells of MgB₉N(0001) on 2 of LaAlO₃(0001), with [1-210] along [2-1-10], in 49.6 Å² and 222 atoms; the film is strained by −2.3% and −2.3% in the plane and +1.4% along its normal", "values": {"valence_offset_eV": 2.49, "conduction_offset_eV": -0.4, "work_of_separation_J_per_m2": 1.54, "shortest_distance_across_A": 1.4, "interface_dipole_eV": 0.61, "alignment": "straddling (type I), with the lower conduction edge in MgB₉N and the higher valence edge in MgB₉N"}, "standard_errors": {}, "definitions": {"valence_offset_eV": "The film's valence edge less the substrate's.", "conduction_offset_eV": "The film's conduction edge less the substrate's.", "work_of_separation_J_per_m2": "The energy to part the interface into two relaxed slabs, with the film still strained.", "shortest_distance_across_A": "The shortest distance between an atom of the substrate and one of the film.", "interface_dipole_eV": "How far joining raises the film's levels against the substrate's, from where a common vacuum level puts them."}, "search": ["the learned potential PET-MAD, with D3's dispersion, relaxed 32 placings, and has a work of separation of 1.90 J/m² for this one", "LaAlO₃(0001) is made neutral by a partly filled outer plane, and ends, before relaxing and in 2 cells of its face, in LaO₃, Al₂ at 1.1 Å, La₂O₆ at 2.2 Å", "MgB₉N ends, before relaxing and in one cell of its face, in MgB₃, B₃ at 1.4 Å, N at 2.1 Å, B₃ at 2.4 Å"], "other_endings": [], "bonding": "shortest distance across 1.40 Å (B–O, the film's atom first); contacts within 1.17 times their covalent radii and 0.7 Å of both atoms' shortest: B–O 4.0 per nm² at 1.40–1.54 Å, Mg–O 4.0 per nm² at 1.92–2.09 Å, B–Al 4.0 per nm² at 2.28–2.30 Å, B–La 8.1 per nm² at 2.65–3.07 Å", "structure": {"cell_A": [[-2.675, 4.633, 0.0], [-8.024, -4.633, 0.0], [0.0, 0.0, 53.76]], "symbols": "La O O O Al Al La O O O La O O O Al Al La O O O La O O O Al Al La O O O La O O O Al Al La O O O La O O O Al Al La O O O La O O O Al Al La O O O La O O O Al Al La O O O La O O O Al Al La O O O La O O O Al Al O O La O Mg B B B B B B N B B B B B B N B B B B B B Mg Mg B B B B B B N B B B B B B N B B B B B B Mg Mg B B B B B B N B B B B B B N B B B B B B Mg Mg B B B B B B N B B B B B B N B B B B B B Mg Mg B B B B B B N B B B B B B N B B B B B B Mg Mg B B B B B B N B B B B B B N B B B B B B Mg", "substrate_atoms": 90, "positions_from_the_learned_potential_A": [[-5.33, -2.93, 7.17], [-9.3, -0.27, 7.47], [-6.59, -0.94, 7.33], [-5.95, 2.6, 6.91], [-5.38, 3.04, 8.45], [-8.06, -1.29, 8.35], [-10.66, -0.0, 9.33], [-4.15, -2.18, 9.37], [-6.78, -2.53, 9.31], [-7.77, -0.01, 9.58], [-5.39, -0.01, 9.41], [-9.33, -2.22, 9.33], [-4.11, 2.17, 9.3], [-2.52, -0.04, 9.25], [-5.38, -3.07, 10.49], [-2.65, 1.53, 10.3], [-2.63, -1.51, 11.59], [-9.31, 0.68, 11.57], [-6.61, 1.01, 11.6], [-5.56, -1.49, 11.5], [-8.07, -1.58, 11.54], [-3.94, 0.64, 11.49], [-1.3, 0.87, 11.53], [-2.8, 3.09, 11.49], [-8.02, -4.63, 12.61], [-5.36, 0.02, 12.62], [-5.35, -3.09, 13.71], [-1.41, -0.64, 13.71], [-4.09, -0.9, 13.71], [-5.2, 1.54, 13.71], [-2.67, 1.54, 13.71], [-6.76, -0.64, 13.71], [-9.44, -0.9, 13.71], [-7.87, -3.09, 13.71], [-2.67, -1.54, 14.79], [-8.02, -1.54, 14.79], [-2.67, 4.63, 15.88], [-6.61, 2.19, 15.88], [-3.94, 2.45, 15.88], [-2.83, -0.0, 15.88], [-5.35, -0.0, 15.88], [-1.26, 2.19, 15.88], [-6.61, -2.19, 15.88], [-8.17, -0.0, 15.88], [-5.35, -3.09, 16.97], [-2.67, 1.54, 16.97], [-2.67, -1.54, 18.06], [-6.76, -3.73, 18.06], [-1.41, 0.64, 18.06], [-2.52, 3.09, 18.06], [-8.02, -1.54, 18.06], [-4.09, 0.9, 18.06], [-6.76, 0.64, 18.06], [-5.2, -1.54, 18.06], [-0.0, -0.0, 19.15], [-5.35, -0.0, 19.15], [-5.35, -3.09, 20.24], [-3.94, 3.73, 20.24], [-9.29, -0.64, 20.24], [-8.17, -3.09, 20.24], [-2.67, 1.54, 20.24], [-6.61, -0.9, 20.24], [-3.94, -0.64, 20.24], [-5.5, 1.54, 20.24], [-5.34, 3.08, 21.32], [-8.02, -1.54, 21.31], [-8.0, -4.61, 22.39], [-4.04, -2.2, 22.44], [-6.7, -2.38, 22.37], [-7.91, 0.01, 22.38], [-5.38, -0.02, 22.37], [-9.4, -2.21, 22.48], [-4.07, 2.15, 22.42], [-2.5, -0.01, 22.47], [-5.34, -3.08, 23.54], [-2.67, 1.55, 23.53], [-2.74, -1.56, 24.52], [-9.38, 0.73, 24.43], [-6.65, 0.78, 24.52], [-5.42, -1.51, 24.61], [-7.92, -1.54, 24.52], [-3.92, 0.6, 24.69], [-1.28, 0.95, 24.77], [-3.0, 3.15, 24.59], [-10.48, 0.06, 25.64], [-5.46, 0.04, 25.63], [-2.1, -0.61, 27.14], [-5.29, 1.64, 26.61], [-2.74, 1.69, 26.63], [-9.28, -1.13, 26.35], [-6.15, -2.6, 46.85], [-0.82, 1.41, 46.74], [-0.02, 0.02, 46.75], [-1.62, 0.02, 46.76], [-8.84, -2.05, 45.56], [-9.7, -0.56, 45.56], [-7.97, -0.56, 45.56], [-6.16, -2.6, 44.77], [-8.84, 0.58, 44.48], [-7.42, -1.88, 44.48], [-2.23, 2.76, 44.48], [-8.83, -2.7, 43.86], [-10.26, -0.23, 43.86], [-2.06, -0.24, 43.86], [-0.81, 0.49, 43.5], [-8.83, -0.05, 42.81], [-7.96, -1.56, 42.81], [-9.71, -1.56, 42.81], [-8.84, 1.04, 41.53], [-7.02, -2.1, 41.53], [-2.63, 2.54, 41.53], [-0.82, 0.49, 41.42], [-8.84, -1.06, 40.18], [-3.48, 3.03, 40.07], [-2.63, 1.54, 40.07], [-7.02, -3.1, 40.07], [-3.48, 4.11, 38.78], [-1.69, 1.0, 38.78], [-7.96, -3.64, 38.78], [-8.83, -1.06, 38.1], [-8.84, -2.5, 37.75], [-10.08, -0.33, 37.75], [-7.58, -0.33, 37.75], [-3.48, 3.48, 37.1], [-2.23, 1.31, 37.1], [-7.41, -3.33, 37.1], [-3.49, 2.03, 36.75], [-8.83, -3.14, 36.07], [-10.63, -0.02, 36.07], [-1.69, -0.02, 36.07], [-8.84, -2.05, 34.78], [-9.7, -0.56, 34.78], [-7.98, -0.55, 34.78], [-3.49, 2.03, 34.68], [-0.81, 0.49, 33.43], [-8.83, -0.06, 33.32], [-7.98, -1.55, 33.32], [-9.7, -1.55, 33.32], [-8.82, 1.03, 32.03], [-7.02, -2.09, 32.02], [-2.63, 2.55, 32.07], [-0.8, 0.49, 31.38], [-3.49, 3.68, 31.0], [-2.06, 1.22, 31.08], [-7.58, -3.42, 31.0], [-8.85, 0.39, 30.37], [-7.57, -1.77, 30.35], [-2.06, 2.9, 30.43], [-8.82, -1.05, 30.09], [-3.43, 3.06, 29.29], [-2.47, 1.55, 29.43], [-7.11, -3.15, 29.23], [-1.02, -0.44, 28.03], [-1.05, 1.24, 28.63], [-7.98, -3.67, 27.64], [-8.4, -1.0, 28.03], [-3.48, 2.03, 46.85], [-6.17, 1.41, 46.74], [-5.37, 0.02, 46.75], [-6.97, 0.02, 46.76], [-6.16, 2.58, 45.56], [-4.35, -0.56, 45.56], [-2.62, -0.56, 45.56], [-3.48, 2.03, 44.77], [-3.49, 0.58, 44.48], [-4.74, 2.76, 44.48], [-4.9, -1.87, 44.48], [-6.16, 1.94, 43.86], [-4.91, -0.23, 43.86], [-7.41, -0.24, 43.86], [-6.16, 0.49, 43.5], [-3.48, -0.05, 42.81], [-5.29, 3.07, 42.81], [-4.36, -1.56, 42.81], [-3.49, 1.04, 41.53], [-4.35, 2.53, 41.53], [-5.3, -2.1, 41.53], [-6.16, 0.49, 41.42], [-3.49, -1.06, 40.18], [-6.15, -1.6, 40.07], [-7.98, 1.54, 40.07], [-4.35, 1.54, 40.07], [-6.16, -0.52, 38.78], [-7.04, 1.0, 38.78], [-5.29, 0.99, 38.78], [-3.48, -1.06, 38.1], [-6.16, 2.13, 37.75], [-4.73, -0.33, 37.75], [-2.23, -0.33, 37.75], [-6.16, -1.15, 37.1], [-7.58, 1.31, 37.1], [-4.74, 1.31, 37.1], [-6.16, -2.6, 36.75], [-6.16, 1.5, 36.07], [-5.29, -0.02, 36.07], [-7.04, -0.02, 36.07], [-6.16, 2.58, 34.78], [-4.35, -0.56, 34.78], [-2.63, -0.55, 34.78], [-6.16, -2.6, 34.68], [-6.16, 0.49, 33.43], [-3.48, -0.06, 33.32], [-5.3, 3.08, 33.32], [-4.35, -1.55, 33.32], [-3.49, 1.02, 32.04], [-4.37, 2.53, 32.02], [-5.27, -2.09, 32.01], [-6.14, 0.48, 31.3], [-6.14, -0.97, 30.95], [-7.41, 1.21, 30.98], [-4.88, 1.2, 30.95], [-3.45, 0.38, 30.35], [-4.87, 2.84, 30.32], [-4.73, -1.79, 30.33], [-3.46, -1.08, 30.0], [-6.14, -1.63, 29.2], [-7.96, 1.46, 29.27], [-4.25, 1.5, 29.24], [-6.04, -0.59, 27.77], [-6.83, 0.68, 28.33], [-5.19, 0.94, 27.94], [-3.75, -1.49, 27.97]], "relaxed_positions_A": [[-5.33, -2.93, 7.17], [-9.3, -0.27, 7.47], [-6.59, -0.94, 7.33], [-5.95, 2.6, 6.91], [-5.38, 3.04, 8.45], [-8.06, -1.29, 8.35], [-10.66, -0.0, 9.33], [-4.15, -2.18, 9.37], [-6.78, -2.53, 9.31], [-7.77, -0.01, 9.58], [-5.39, -0.01, 9.41], [-9.33, -2.22, 9.33], [-4.11, 2.17, 9.3], [-2.52, -0.04, 9.25], [-5.38, -3.07, 10.49], [-2.65, 1.53, 10.3], [-2.63, -1.51, 11.59], [-9.31, 0.68, 11.57], [-6.61, 1.01, 11.6], [-5.56, -1.49, 11.5], [-8.07, -1.58, 11.54], [-3.94, 0.64, 11.49], [-1.3, 0.87, 11.53], [-2.8, 3.09, 11.49], [-8.02, -4.63, 12.61], [-5.36, 0.02, 12.62], [-5.35, -3.09, 13.71], [-1.41, -0.64, 13.71], [-4.09, -0.9, 13.71], [-5.2, 1.54, 13.71], [-2.67, 1.54, 13.71], [-6.76, -0.64, 13.71], [-9.44, -0.9, 13.71], [-7.87, -3.09, 13.71], [-2.67, -1.54, 14.79], [-8.02, -1.54, 14.79], [-2.67, 4.63, 15.88], [-6.61, 2.19, 15.88], [-3.94, 2.45, 15.88], [-2.83, 0.0, 15.88], [-5.35, 0.0, 15.88], [-1.26, 2.19, 15.88], [-6.61, -2.19, 15.88], [-8.17, 0.0, 15.88], [-5.35, -3.09, 16.97], [-2.67, 1.54, 16.97], [-2.67, -1.54, 18.06], [-6.76, -3.73, 18.06], [-1.41, 0.64, 18.06], [-2.52, 3.09, 18.06], [-8.02, -1.54, 18.06], [-4.09, 0.9, 18.06], [-6.76, 0.64, 18.06], [-5.2, -1.54, 18.06], [0.0, 0.0, 19.15], [-5.35, 0.0, 19.15], [-5.35, -3.09, 20.24], [-3.94, 3.73, 20.24], [-9.29, -0.64, 20.24], [-8.17, -3.09, 20.24], [-2.67, 1.54, 20.24], [-6.61, -0.9, 20.24], [-3.94, -0.64, 20.24], [-5.5, 1.54, 20.24], [-5.34, 3.08, 21.33], [-8.02, -1.53, 21.33], [-8.0, -4.61, 22.42], [-4.06, -2.19, 22.42], [-6.72, -2.39, 22.38], [-7.91, 0.02, 22.37], [-5.38, -0.02, 22.4], [-9.41, -2.2, 22.48], [-4.08, 2.14, 22.42], [-2.49, -0.01, 22.47], [-5.35, -3.08, 23.54], [-2.67, 1.55, 23.55], [-2.75, -1.57, 24.55], [-9.37, 0.71, 24.45], [-6.63, 0.79, 24.49], [-5.44, -1.51, 24.59], [-7.95, -1.52, 24.57], [-3.91, 0.56, 24.69], [-1.27, 0.97, 24.79], [-3.01, 3.15, 24.59], [-10.5, 0.07, 25.65], [-5.48, 0.03, 25.65], [-2.02, -0.6, 27.17], [-5.26, 1.67, 26.56], [-2.79, 1.69, 26.69], [-9.35, -1.12, 26.4], [-6.09, -2.59, 46.89], [-0.76, 1.41, 46.78], [0.04, 0.03, 46.78], [-1.56, 0.03, 46.79], [-8.77, -2.05, 45.6], [-9.64, -0.55, 45.6], [-7.91, -0.55, 45.6], [-6.1, -2.6, 44.81], [-8.77, 0.59, 44.52], [-7.36, -1.87, 44.52], [-2.17, 2.77, 44.51], [-8.77, -2.69, 43.89], [-10.19, -0.23, 43.9], [-2.0, -0.23, 43.9], [-0.75, 0.49, 43.54], [-8.77, -0.04, 42.84], [-7.9, -1.55, 42.85], [-9.65, -1.55, 42.85], [-8.77, 1.04, 41.56], [-6.96, -2.1, 41.56], [-2.56, 2.54, 41.56], [-0.75, 0.5, 41.46], [-8.78, -1.05, 40.21], [-3.42, 3.04, 40.1], [-2.56, 1.54, 40.1], [-6.96, -3.09, 40.11], [-3.42, 4.12, 38.82], [-1.63, 1.0, 38.81], [-7.9, -3.63, 38.81], [-8.77, -1.05, 38.14], [-8.78, -2.5, 37.78], [-10.02, -0.33, 37.78], [-7.52, -0.32, 37.78], [-3.42, 3.49, 37.14], [-2.17, 1.32, 37.14], [-7.35, -3.32, 37.14], [-3.43, 2.04, 36.78], [-8.77, -3.13, 36.1], [-10.57, -0.01, 36.11], [-1.62, -0.01, 36.11], [-8.77, -2.05, 34.81], [-9.64, -0.55, 34.81], [-7.91, -0.55, 34.82], [-3.43, 2.04, 34.71], [-0.75, 0.49, 33.46], [-8.77, -0.05, 33.36], [-7.91, -1.55, 33.36], [-9.64, -1.55, 33.36], [-8.77, 1.04, 32.07], [-6.96, -2.08, 32.05], [-2.57, 2.55, 32.1], [-0.75, 0.5, 31.43], [-3.42, 3.7, 31.06], [-2.0, 1.23, 31.11], [-7.52, -3.41, 31.04], [-8.79, 0.39, 30.42], [-7.5, -1.77, 30.37], [-1.99, 2.9, 30.46], [-8.76, -1.04, 30.1], [-3.38, 3.08, 29.35], [-2.45, 1.56, 29.47], [-7.03, -3.14, 29.31], [-1.0, -0.38, 28.11], [-1.03, 1.34, 28.65], [-7.91, -3.57, 27.73], [-8.36, -0.93, 28.03], [-3.41, 2.04, 46.89], [-6.11, 1.41, 46.78], [-5.31, 0.03, 46.78], [-6.91, 0.03, 46.79], [-6.1, 2.59, 45.6], [-4.29, -0.55, 45.6], [-2.56, -0.55, 45.6], [-3.42, 2.04, 44.81], [-3.42, 0.59, 44.52], [-4.68, 2.76, 44.52], [-4.84, -1.87, 44.51], [-6.1, 1.94, 43.89], [-4.84, -0.23, 43.9], [-7.35, -0.23, 43.9], [-6.1, 0.49, 43.54], [-3.42, -0.04, 42.84], [-5.23, 3.08, 42.85], [-4.3, -1.55, 42.85], [-3.42, 1.04, 41.56], [-4.29, 2.53, 41.56], [-5.24, -2.09, 41.56], [-6.1, 0.5, 41.46], [-3.43, -1.05, 40.21], [-6.09, -1.6, 40.1], [-7.91, 1.54, 40.1], [-4.29, 1.54, 40.11], [-6.1, -0.51, 38.82], [-6.97, 1.0, 38.81], [-5.22, 1.0, 38.81], [-3.42, -1.05, 38.14], [-6.1, 2.14, 37.78], [-4.67, -0.33, 37.78], [-2.17, -0.32, 37.78], [-6.1, -1.15, 37.14], [-7.52, 1.32, 37.14], [-4.68, 1.31, 37.14], [-6.1, -2.59, 36.78], [-6.1, 1.5, 36.1], [-5.22, -0.01, 36.11], [-6.97, -0.01, 36.11], [-6.1, 2.59, 34.81], [-4.29, -0.55, 34.81], [-2.56, -0.55, 34.82], [-6.1, -2.59, 34.71], [-6.1, 0.49, 33.46], [-3.42, -0.05, 33.36], [-5.24, 3.09, 33.36], [-4.29, -1.55, 33.36], [-3.44, 1.03, 32.07], [-4.31, 2.54, 32.06], [-5.22, -2.08, 32.06], [-6.09, 0.49, 31.36], [-6.08, -0.95, 31.0], [-7.35, 1.22, 31.03], [-4.83, 1.21, 31.0], [-3.4, 0.38, 30.38], [-4.82, 2.86, 30.36], [-4.68, -1.78, 30.38], [-3.41, -1.06, 30.04], [-6.08, -1.61, 29.24], [-7.9, 1.47, 29.34], [-4.23, 1.53, 29.28], [-6.01, -0.6, 27.78], [-6.78, 0.73, 28.35], [-5.2, 1.0, 27.96], [-3.7, -1.5, 28.02]], "largest_force_eV_per_A": 0.046}, "notes_on_the_results": {"warnings": ["LaAlO₃'s bare levels, and so the dipole, are those of its partly filled plane, and may be far from a real surface's. So may the line-up, where the crystals hardly bond.", "The slab of MgB₉N carries a field, by which its levels are put 0.27 eV lower at the interface than in its middle. The values are less sure for that.", "Alone, the slab of MgB₉N has states deep in its gap, as a face that isn't fully reconstructed does. Its bare levels, the dipole and the work may therefore be far from a real surface's, and so may the line-up where the crystals hardly bond.", "The joined cell has next to no gap in r²SCAN, so the offsets depend on how the states there are filled.", "The crystals have begun to react or mix, and the values include that. These atoms have lost at least half of their shortest bonds to their own crystal, and are bonded to the other: 1 O of LaAlO₃ (from Al to B)."]}, "run_times": ["structure search with the learned potential PET-MAD and D3 (222 atoms): 829 s on 16 vCPUs (Intel Xeon).", "r²SCAN+rVV10 potentials and edges of a bulk crystal in our DFT code, 2 runs (10 to 22 atoms): 4 to 9 s each on 16 vCPUs (AMD EPYC, Intel Xeon).", "HSE06 band edges of a bulk crystal in our DFT code, 2 runs (10 to 22 atoms): 6 to 10 s each on 16 vCPUs (AMD EPYC, Intel Xeon).", "r²SCAN+rVV10 relaxation of a slab in our DFT code, 3 runs (90 to 222 atoms): 81 to 517 s each on 16 vCPUs (AMD EPYC).", "r²SCAN+rVV10 single point of a slab in our DFT code, 3 runs (90 to 222 atoms): 29 to 115 s each on 16 vCPUs (AMD EPYC, Intel Xeon)."]}